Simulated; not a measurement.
{"formula": "SrLa2RhO6", "space_group": "P2_1/c", "property": "surface energy and band edges", "of": {"face": "(0 0 1)", "terminations": ["half a plane of O, with O at 0.23 Å and SrRh at 0.67 Å beneath it as cut", "half a plane of O, with O at 1.15 Å and 2 La at 1.40 Å beneath it as cut"]}, "method": {"name": "r²SCAN on a slab", "program": "dft"}, "notes": ["The cut leaves half of one plane on each side, and a face that ends in a whole plane can have very different values.", "The slab's two sides differ, so its energy and stress are their means, and any pair of numbers is in the order of the terminations.", "The slab is bare and stoichiometric. A learned potential (PET-OMat) chose its cut and starting positions, from which r²SCAN relaxed it, with its middle held.", "The remaining notes are on the crystal's structure and ground state.", "r²SCAN can choose the wrong magnetic order, or give one to a crystal that really has none."], "caution": "Some of these results are doubtful; see the notes after them.", "values": {"mean_surface_energy_J_per_m2": null, "ionisation_energy_eV": null, "electron_affinity_eV": null}, "structure": {"cell": {"a": 5.721, "b": 6.115, "c": 10.143, "beta": 125.21}, "sites": [["La", "4e", 0.2246, 0.0587, 0.7463], ["Sr", "2a", 0, 0, 0], ["Rh", "2d", 0.5, 0, 0.5], ["O", "4e", 0.1647, 0.1755, 0.4465], ["O", "4e", 0.2498, 0.721, 0.4193], ["O", "4e", 0.4077, 0.0632, 0.2809]], "relaxed_in": "r²SCAN", "starting_structure": "a guess, made by putting other elements into a known structure and scaling its cell", "slab": {"atoms": 120, "thickness_A": 24.9, "surface_cell": {"a": 5.72, "b": 12.23, "gamma": 90.0}}}, "ground_state": {"method": "r²SCAN", "program": "dft", "energy_above_hull_meV_per_atom": 68, "magnetic_order": "ferromagnetic"}, "notes_on_the_results": {"notes": ["More than 3.5 Å below the face, neighbouring atoms move 0.6 Å against each other as the slab relaxes, so it may no longer be a piece of this crystal. So its figures are unreliable, and none is given as a value.", "The cut breaks 15.7 La–O (2.39 to 3.13 Å), 4.3 Rh–O (2.00 to 2.07 Å) and 4.3 Sr–O (2.43 to 2.46 Å) bonds per nm², for the two new faces together.", "The remaining notes are on the crystal's structure and ground state.", "The crystal's relaxation moved far from the starting structure.", "Without a U, the gap in r²SCAN of a compound with moments on an open d shell can be several times too narrow.", "The ground state leaves out spin–orbit coupling, which is strong on Rh, and can change or remove the moments, and with them the order and any gap."], "on_the_method": {"known_error": "None applies, since it gives no value."}}, "run_times": {"this_property": ["The learned potential PET-OMat, first guess at the structure, which DFT may not use (20 atoms): 14 s on 4 vCPUs (AMD EPYC).", "The learned potential PET-OMat, screening and relaxations of candidate slabs, 3 runs (at most 96 atoms): from 2.0 min (1 face) to 9.3 min (14 faces) on 16 vCPUs (AMD EPYC), summing to 15 min.", "r²SCAN relaxation in a fixed cell, 9 runs (spin-polarised, cell with vacuum): from 76 s (40 atoms, 12 k-points, 6 steps) to 13 min (60 atoms, 42 k-points, 7 steps) on 16 vCPUs (Intel Xeon), summing to 49 min.", "r²SCAN relaxation in a fixed cell (120 atoms, 21 k-points, spin-polarised, cell with vacuum, 10 steps): 27 min on 32 vCPUs (Intel Xeon).", "r²SCAN single point, 19 runs (spin-polarised): from 18 s (20 atoms, 5×5×5 k-mesh) to 30 min (60 atoms, 90 k-points, cell with vacuum) on 16 vCPUs (Intel Xeon), summing to 2.1 h.", "r²SCAN single point, 2 runs (120 atoms, 50 k-points, spin-polarised, cell with vacuum): 22 min each on 32 vCPUs (Intel Xeon).", "r²SCAN single point with band energies, 4 runs (spin-polarised): from 20 s (20 atoms, 64 k-points, bands at 1 k-point) to 25 min (60 atoms, 90 k-points, bands at 29 k-points, cell with vacuum) on 16 vCPUs (Intel Xeon), summing to 35 min.", "r²SCAN single point with band energies (20 atoms, 30 k-points, bands at 1 k-point, spin-polarised): 35 s on 4 vCPUs (Intel Xeon).", "r²SCAN single point with band energies (120 atoms, 50 k-points, bands at 22 k-points, spin-polarised, cell with vacuum): 26 min on 32 vCPUs (Intel Xeon).", "HSE06 single point with band energies (20 atoms, 30 k-points, bands at 4 k-points, spin-polarised): 1.9 min on 16 vCPUs (Intel Xeon).", "HSE06 single point, 3 runs (40 atoms, spin-polarised, cell with vacuum): from 6.0 min (6 k-points) to 9.8 min (16 k-points) on 16 vCPUs (Intel Xeon), summing to 23 min.", "Together these used 119 vCPU-hours.", "These runs were for 4 cuts of its faces together."]}}